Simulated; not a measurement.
{"material": "P2₁/m ZrS₃(001) on Pbcn CaNb₂O₆(010)", "family": "junctions of semiconductors and insulators", "design": {"substrate": "CaNb2O6", "film": "ZrS3", "fit": 1}, "method": "One abrupt interface between two stoichiometric slabs in vacuum, at 0 K, with the film strained to the substrate. Indices are on the axes of each space group's standard setting. Each crystal was relaxed beforehand in r²SCAN+rVV10 in VASP. The learned potential PET-MAD ranked its faces and endings, and with D3 chose the arrangement, and but for magnetic metals and some other magnets set the film's thinning and inner displacements and each slab's far face, which DFT holds as they are. r²SCAN+rVV10 in our DFT code (PAW, 480 eV, dipole correction) relaxed up to 6 Å on each side of the interface, and the same atoms of each slab alone, for up to three pairs of endings. The values are those of the pair with the highest work of separation less the cost of its two cuts, which is the potential's less what the bare slabs gain in DFT. Band edges are those of the unstrained bulk crystals in HSE06, plus any spin–orbit shift from r²SCAN in VASP, lined up by the atoms' potentials in each slab's middle, and followed to the interface along any field there.", "check_against_measurements": {"summary": "The valence offsets were compared with published measurements on 103 pairs, whatever face was measured, and the conduction offsets on 40, many of them derived from measured gaps. They were 0.91 and 0.93 eV off (root mean square). Half of the valence offsets were within 0.38 eV, but 19 missed by over 1 eV, and the worst by 3.9 eV. Sorted afterwards, those with a face that is said to be made neutral by a partly filled plane, or with a warning of a field, did no better than predicting no change, and those with a gap of over 6 eV were about 1.2 eV off. The work and the dipole are unchecked. About a fifth of the library was added after this comparison: most of its magnets, ordered alloys and semimetals, every crystal of over 24 atoms, and those with Pr, Nd or a noble gas.", "properties": {"valence offset": {"bar": "missed, with a mean error in a change of 0.92 eV, against a bar of 0.35 and 1.76 for predicting no change", "least_change_taken_as_resolved": "0.95 eV"}, "conduction offset": {"bar": "missed, with a mean error in a change of 0.70 eV, against a bar of 0.35 and 1.42 for predicting no change", "least_change_taken_as_resolved": "0.95 eV"}}}, "warnings": ["Only those faces of CaNb₂O₆ that have small cells were tried, so it may have one of lower energy.", "Nothing tests how far the two crystals would react in time, or whether this interface could be grown. Other faces, endings or oxygen contents can give very different values."], "substrate": {"formula": "CaNb2O6", "space_group": "Pbcn", "lattice_lengths_A": [14.981, 5.737, 5.206], "face": "(010)", "cells_in_the_ending": 1, "outer_planes_before_relaxing": "O₄, Nb₂O₂ at 0.5 Å, Ca₂ at 1.0 Å, Nb₂O₂ at 1.5 Å", "on_the_relaxed_bare_face": "each element's outermost atom lies at a depth of 0.0 Å for O, 1.0 Å for Ca and 1.0 Å for Nb", "hse06_gap_eV": 5.28, "r2scan_rvv10_gap_without_spin_orbit_coupling_eV": 4.18, "spin_orbit_coupling_included": true, "bare_ionisation_energy_eV": 8.64, "bare_electron_affinity_eV": 3.35}, "film": {"formula": "ZrS3", "space_group": "P2_1/m", "lattice_lengths_A": [5.143, 3.637, 9.022], "face": "(001)", "cells_in_the_ending": 1, "outer_planes_before_relaxing": "S₂, Zr at 1.6 Å, S at 2.5 Å", "on_the_relaxed_bare_face": "each element's outermost atom lies at a depth of 0.0 Å for S and 1.5 Å for Zr", "note": "The lattice lengths are the unstrained crystal's, and the bare levels the strained film's.", "hse06_gap_eV": 1.97, "r2scan_rvv10_gap_without_spin_orbit_coupling_eV": 1.43, "spin_orbit_coupling_included": true, "bare_ionisation_energy_eV": 6.69, "bare_electron_affinity_eV": 4.72}, "fit": "4 cells of ZrS₃(001) on 1 of CaNb₂O₆(010), with [100] along [001], in 78.0 Å² and 222 atoms; the film is strained by +3.0% and +1.2% in the plane and −1.3% along its normal", "values": {"valence_offset_eV": 1.59, "conduction_offset_eV": -1.72, "work_of_separation_J_per_m2": 0.31, "shortest_distance_across_A": 3.06, "interface_dipole_eV": -0.35, "alignment": "straddling (type I), with the lower conduction edge in ZrS₃ and the higher valence edge in ZrS₃"}, "standard_errors": {}, "definitions": {"valence_offset_eV": "The film's valence edge less the substrate's.", "conduction_offset_eV": "The film's conduction edge less the substrate's.", "work_of_separation_J_per_m2": "The energy to part the interface into two relaxed slabs, with the film still strained.", "shortest_distance_across_A": "The shortest distance between an atom of the substrate and one of the film.", "interface_dipole_eV": "How far joining raises the film's levels against the substrate's, from where a common vacuum level puts them."}, "search": ["the learned potential PET-MAD, with D3's dispersion, relaxed 32 placings, and has a work of separation of 0.31 J/m² for this one", "CaNb₂O₆ ends, before relaxing and in one cell of its face, in O₄, Nb₂O₂ at 0.5 Å, Ca₂ at 1.0 Å, Nb₂O₂ at 1.5 Å", "ZrS₃ ends, before relaxing and in one cell of its face, in S₂, Zr at 1.6 Å, S at 2.5 Å"], "other_endings": [], "bonding": "shortest distance across 3.06 Å (S–O, the film's atom first); contacts within 1.17 times their covalent radii and 0.7 Å of both atoms' shortest: S–Ca 1.3 per nm² at 3.16 Å", "structure": {"cell_A": [[5.206, 0.0, 0.0], [0.0, 14.981, 0.0], [0.0, 0.0, 60.48]], "symbols": "O O O O O O Nb Nb Ca Ca Nb Nb O O O O O O O O O O O O Nb Nb Ca Ca Nb Nb O O O O O O O O O O O O Nb Nb Ca Ca Nb Nb O O O O O O O O O O O O Nb Nb Ca Ca Nb Nb O O O O O O O O O O O O Nb Nb Ca Ca Nb Nb O O O O O O O O O O O O Nb Nb Ca Ca Nb Nb O O O O O O O O O O O O Nb Nb Ca Ca Nb Nb O O O O O O S S Zr S S Zr S S S S Zr S S Zr S S S S Zr S S Zr S S S S Zr S S Zr S S S S Zr S S Zr S S S S Zr S S Zr S S S S Zr S S Zr S S S S Zr S S Zr S S S S Zr S S Zr S S S S Zr S S Zr S S S S Zr S S Zr S S S S Zr S S Zr S S", "substrate_atoms": 126, "positions_from_the_learned_potential_A": [[2.27, 13.39, 7.59], [0.32, 1.59, 7.59], [3.01, 8.97, 7.83], [4.8, 6.01, 7.83], [4.85, 11.35, 8.03], [2.95, 3.64, 8.03], [1.14, 12.49, 8.62], [1.45, 2.49, 8.61], [1.3, 7.49, 8.6], [3.9, 14.98, 8.79], [3.77, 10.05, 9.01], [4.03, 4.93, 9.01], [2.17, 11.18, 9.53], [0.43, 3.8, 9.53], [0.38, 13.77, 9.63], [2.22, 1.21, 9.62], [0.05, 9.01, 9.67], [2.56, 5.98, 9.68], [5.18, 6.03, 10.52], [2.63, 8.95, 10.52], [4.76, 1.37, 10.65], [3.04, 13.61, 10.65], [3.14, 3.83, 10.92], [4.67, 11.15, 10.92], [1.46, 5.07, 11.23], [1.15, 9.91, 11.23], [1.3, 14.98, 11.43], [3.9, 7.49, 11.75], [4.15, 2.49, 11.91], [3.66, 12.5, 11.9], [0.61, 3.67, 12.26], [2.0, 11.31, 12.26], [2.09, 6.21, 12.45], [0.51, 8.78, 12.44], [2.68, 1.48, 12.61], [5.13, 13.5, 12.62], [2.54, 13.5, 13.39], [0.06, 1.48, 13.39], [3.09, 8.82, 13.54], [4.72, 6.16, 13.54], [4.56, 11.34, 13.79], [3.25, 3.64, 13.79], [1.04, 12.51, 14.08], [1.56, 2.47, 14.08], [1.3, 7.49, 14.29], [3.9, 0.0, 14.58], [3.64, 9.96, 14.8], [4.16, 5.02, 14.8], [1.96, 11.13, 15.08], [0.65, 3.85, 15.08], [0.49, 13.65, 15.33], [2.11, 1.33, 15.33], [5.15, 8.97, 15.48], [2.66, 6.01, 15.48], [0.06, 6.01, 16.26], [2.54, 8.97, 16.26], [4.72, 1.33, 16.41], [3.09, 13.65, 16.41], [3.25, 3.85, 16.66], [4.56, 11.13, 16.66], [1.56, 5.02, 16.94], [1.04, 9.96, 16.94], [1.3, 0.0, 17.16], [3.9, 7.49, 17.45], [4.16, 2.47, 17.66], [3.64, 12.51, 17.66], [0.65, 3.64, 17.95], [1.96, 11.34, 17.95], [2.11, 6.16, 18.2], [0.49, 8.82, 18.2], [2.66, 1.48, 18.35], [5.15, 13.5, 18.35], [2.54, 13.5, 19.13], [0.06, 1.48, 19.13], [3.09, 8.82, 19.28], [4.72, 6.16, 19.28], [4.56, 11.34, 19.53], [3.25, 3.64, 19.53], [1.04, 12.51, 19.81], [1.56, 2.47, 19.81], [1.3, 7.49, 20.03], [3.9, 0.0, 20.32], [3.64, 9.96, 20.53], [4.16, 5.02, 20.53], [1.96, 11.13, 20.82], [0.65, 3.85, 20.82], [0.49, 13.65, 21.06], [2.11, 1.33, 21.06], [5.15, 8.97, 21.22], [2.66, 6.01, 21.22], [0.08, 6.01, 21.99], [2.53, 8.97, 21.99], [4.68, 1.28, 22.18], [3.13, 13.71, 22.18], [3.21, 3.82, 22.34], [4.61, 11.17, 22.35], [1.54, 5.0, 22.7], [1.06, 9.99, 22.7], [1.3, 14.98, 22.84], [3.91, 7.49, 23.16], [4.04, 2.42, 23.39], [3.77, 12.57, 23.4], [0.52, 3.65, 23.68], [2.08, 11.34, 23.67], [2.17, 6.11, 23.96], [0.44, 8.88, 23.96], [2.52, 1.49, 24.07], [0.08, 13.5, 24.09], [2.71, 13.46, 24.98], [5.1, 1.52, 24.98], [3.0, 8.69, 24.97], [4.83, 6.29, 24.97], [4.78, 11.3, 25.08], [3.03, 3.69, 25.07], [1.19, 12.42, 25.58], [1.41, 2.57, 25.57], [1.3, 7.5, 25.84], [3.91, 14.98, 26.17], [3.77, 9.97, 25.98], [4.04, 5.01, 25.97], [2.23, 11.07, 26.52], [0.36, 3.9, 26.55], [0.45, 13.46, 26.81], [2.17, 1.53, 26.79], [4.91, 9.07, 27.0], [2.89, 5.92, 26.97], [1.9, 13.16, 52.88], [3.97, 13.15, 52.89], [2.94, 0.05, 51.35], [0.34, 0.05, 50.44], [2.94, 13.16, 49.51], [0.34, 13.16, 48.61], [4.5, 0.06, 47.08], [1.36, 0.04, 47.06], [3.09, 13.17, 44.05], [5.16, 13.15, 44.05], [4.12, 0.05, 42.51], [1.52, 0.05, 41.62], [4.12, 13.16, 40.67], [1.52, 13.16, 39.78], [0.48, 0.06, 38.25], [2.54, 0.04, 38.23], [4.27, 13.17, 35.23], [1.13, 13.15, 35.22], [0.1, 0.05, 33.69], [2.71, 0.05, 32.78], [0.1, 13.16, 31.85], [2.7, 13.15, 30.96], [1.62, 0.05, 29.49], [3.68, 0.03, 29.31], [1.9, 1.93, 52.88], [3.97, 1.91, 52.89], [2.94, 3.79, 51.35], [0.34, 3.79, 50.44], [2.94, 1.92, 49.51], [0.34, 1.92, 48.61], [4.5, 3.8, 47.08], [1.36, 3.79, 47.06], [3.09, 1.94, 44.05], [5.16, 1.92, 44.05], [4.12, 3.8, 42.51], [1.52, 3.8, 41.62], [4.12, 1.92, 40.67], [1.52, 1.92, 39.78], [0.48, 3.8, 38.25], [2.54, 3.79, 38.23], [4.27, 1.94, 35.23], [1.13, 1.92, 35.22], [0.1, 3.8, 33.69], [2.71, 3.79, 32.78], [0.1, 1.92, 31.85], [2.7, 1.93, 30.94], [1.64, 3.79, 29.45], [3.7, 3.79, 29.37], [1.9, 5.67, 52.88], [3.97, 5.66, 52.89], [2.94, 7.54, 51.35], [0.34, 7.54, 50.44], [2.94, 5.66, 49.51], [0.34, 5.67, 48.61], [4.5, 7.55, 47.08], [1.36, 7.53, 47.06], [3.09, 5.68, 44.05], [5.16, 5.66, 44.05], [4.12, 7.54, 42.51], [1.52, 7.54, 41.62], [4.12, 5.67, 40.67], [1.52, 5.67, 39.78], [0.48, 7.55, 38.25], [2.54, 7.53, 38.23], [4.27, 5.68, 35.23], [1.13, 5.66, 35.22], [0.1, 7.54, 33.69], [2.69, 7.54, 32.79], [0.09, 5.67, 31.85], [2.69, 5.67, 30.94], [1.72, 7.59, 29.35], [3.78, 7.53, 29.5], [1.9, 9.42, 52.88], [3.97, 9.4, 52.89], [2.94, 11.28, 51.35], [0.34, 11.28, 50.44], [2.94, 9.41, 49.51], [0.34, 9.41, 48.61], [4.5, 11.29, 47.08], [1.36, 11.28, 47.06], [3.09, 9.43, 44.05], [5.16, 9.41, 44.05], [4.12, 11.29, 42.51], [1.52, 11.29, 41.62], [4.12, 9.41, 40.67], [1.52, 9.41, 39.78], [0.48, 11.29, 38.25], [2.54, 11.28, 38.23], [4.27, 9.43, 35.23], [1.13, 9.41, 35.22], [0.1, 11.29, 33.69], [2.71, 11.29, 32.79], [0.1, 9.42, 31.86], [2.7, 9.41, 30.96], [1.63, 11.31, 29.5], [3.69, 11.26, 29.38]], "relaxed_positions_A": [[2.27, 13.39, 7.59], [0.32, 1.59, 7.59], [3.01, 8.97, 7.83], [4.8, 6.01, 7.83], [4.85, 11.35, 8.03], [2.95, 3.64, 8.03], [1.14, 12.49, 8.62], [1.45, 2.49, 8.61], [1.3, 7.49, 8.6], [3.9, 14.98, 8.79], [3.77, 10.05, 9.01], [4.03, 4.93, 9.01], [2.17, 11.18, 9.53], [0.43, 3.8, 9.53], [0.38, 13.77, 9.63], [2.22, 1.21, 9.62], [0.05, 9.01, 9.67], [2.56, 5.98, 9.68], [5.18, 6.03, 10.52], [2.63, 8.95, 10.52], [4.76, 1.37, 10.65], [3.04, 13.61, 10.65], [3.14, 3.83, 10.92], [4.67, 11.15, 10.92], [1.46, 5.07, 11.23], [1.15, 9.91, 11.23], [1.3, 14.98, 11.43], [3.9, 7.49, 11.75], [4.15, 2.49, 11.91], [3.66, 12.5, 11.9], [0.61, 3.67, 12.26], [2.0, 11.31, 12.26], [2.09, 6.21, 12.45], [0.51, 8.78, 12.44], [2.68, 1.48, 12.61], [5.13, 13.5, 12.62], [2.54, 13.5, 13.39], [0.06, 1.48, 13.39], [3.09, 8.82, 13.54], [4.72, 6.16, 13.54], [4.56, 11.34, 13.79], [3.25, 3.64, 13.79], [1.04, 12.51, 14.08], [1.56, 2.47, 14.08], [1.3, 7.49, 14.29], [3.9, 0.0, 14.58], [3.64, 9.96, 14.8], [4.16, 5.02, 14.8], [1.96, 11.13, 15.08], [0.65, 3.85, 15.08], [0.49, 13.65, 15.33], [2.11, 1.33, 15.33], [5.15, 8.97, 15.48], [2.66, 6.01, 15.48], [0.06, 6.01, 16.26], [2.54, 8.97, 16.26], [4.72, 1.33, 16.41], [3.09, 13.65, 16.41], [3.25, 3.85, 16.66], [4.56, 11.13, 16.66], [1.56, 5.02, 16.94], [1.04, 9.96, 16.94], [1.3, 0.0, 17.16], [3.9, 7.49, 17.45], [4.16, 2.47, 17.66], [3.64, 12.51, 17.66], [0.65, 3.64, 17.95], [1.96, 11.34, 17.95], [2.11, 6.16, 18.2], [0.49, 8.82, 18.2], [2.66, 1.48, 18.35], [5.15, 13.5, 18.35], [2.54, 13.5, 19.13], [0.06, 1.48, 19.13], [3.09, 8.82, 19.28], [4.72, 6.16, 19.28], [4.56, 11.34, 19.53], [3.25, 3.64, 19.53], [1.04, 12.51, 19.81], [1.56, 2.47, 19.81], [1.3, 7.49, 20.03], [3.9, 0.0, 20.32], [3.64, 9.96, 20.53], [4.16, 5.02, 20.53], [1.96, 11.13, 20.82], [0.65, 3.85, 20.82], [0.49, 13.65, 21.06], [2.11, 1.33, 21.06], [5.15, 8.97, 21.22], [2.66, 6.01, 21.22], [0.08, 6.01, 22.0], [2.53, 8.98, 22.0], [4.69, 1.28, 22.18], [3.13, 13.7, 22.18], [3.19, 3.81, 22.34], [4.62, 11.17, 22.35], [1.55, 4.99, 22.7], [1.06, 9.99, 22.7], [1.3, 14.98, 22.84], [3.91, 7.49, 23.15], [4.04, 2.42, 23.39], [3.77, 12.57, 23.4], [0.51, 3.66, 23.68], [2.09, 11.33, 23.67], [2.18, 6.09, 23.96], [0.42, 8.9, 23.97], [2.52, 1.49, 24.06], [0.09, 13.5, 24.07], [2.71, 13.46, 24.98], [5.1, 1.52, 24.97], [2.99, 8.69, 24.96], [4.83, 6.29, 24.95], [4.79, 11.3, 25.07], [3.03, 3.68, 25.06], [1.2, 12.42, 25.58], [1.4, 2.57, 25.57], [1.3, 7.5, 25.84], [3.92, 14.98, 26.17], [3.77, 9.96, 25.96], [4.05, 5.01, 25.95], [2.23, 11.06, 26.52], [0.37, 3.91, 26.53], [0.45, 13.47, 26.8], [2.17, 1.52, 26.78], [4.9, 9.06, 27.0], [2.9, 5.92, 26.97], [1.9, 13.16, 52.9], [3.97, 13.15, 52.91], [2.94, 0.05, 51.36], [0.34, 0.05, 50.45], [2.94, 13.15, 49.53], [0.33, 13.15, 48.62], [4.5, 0.05, 47.09], [1.36, 0.04, 47.07], [3.09, 13.17, 44.07], [5.16, 13.15, 44.06], [4.12, 0.05, 42.53], [1.52, 0.05, 41.63], [4.12, 13.16, 40.69], [1.51, 13.15, 39.79], [0.47, 0.05, 38.27], [2.54, 0.04, 38.24], [4.27, 13.17, 35.24], [1.13, 13.15, 35.23], [0.09, 0.05, 33.7], [2.71, 0.05, 32.8], [0.09, 13.16, 31.86], [2.7, 13.14, 30.98], [1.61, 0.05, 29.52], [3.67, 0.03, 29.32], [1.9, 1.92, 52.9], [3.97, 1.91, 52.91], [2.94, 3.79, 51.36], [0.34, 3.79, 50.45], [2.94, 1.92, 49.53], [0.33, 1.92, 48.62], [4.5, 3.8, 47.09], [1.36, 3.78, 47.07], [3.09, 1.93, 44.07], [5.16, 1.91, 44.06], [4.12, 3.79, 42.53], [1.52, 3.79, 41.63], [4.12, 1.92, 40.69], [1.51, 1.92, 39.79], [0.47, 3.8, 38.27], [2.54, 3.78, 38.24], [4.27, 1.93, 35.24], [1.13, 1.91, 35.23], [0.09, 3.79, 33.7], [2.7, 3.79, 32.8], [0.09, 1.92, 31.85], [2.7, 1.93, 30.96], [1.63, 3.8, 29.48], [3.7, 3.78, 29.38], [1.9, 5.67, 52.9], [3.97, 5.66, 52.91], [2.94, 7.54, 51.36], [0.34, 7.54, 50.45], [2.94, 5.66, 49.53], [0.33, 5.66, 48.62], [4.5, 7.54, 47.09], [1.36, 7.53, 47.07], [3.09, 5.68, 44.07], [5.16, 5.66, 44.06], [4.12, 7.54, 42.53], [1.52, 7.54, 41.63], [4.12, 5.67, 40.69], [1.51, 5.66, 39.79], [0.47, 7.54, 38.27], [2.54, 7.53, 38.24], [4.27, 5.68, 35.24], [1.13, 5.66, 35.23], [0.09, 7.54, 33.7], [2.68, 7.54, 32.81], [0.09, 5.67, 31.86], [2.69, 5.67, 30.96], [1.72, 7.58, 29.34], [3.78, 7.52, 29.53], [1.9, 9.41, 52.9], [3.97, 9.4, 52.91], [2.94, 11.28, 51.36], [0.34, 11.28, 50.45], [2.94, 9.41, 49.53], [0.33, 9.41, 48.62], [4.5, 11.29, 47.09], [1.36, 11.28, 47.07], [3.09, 9.42, 44.07], [5.16, 9.4, 44.06], [4.12, 11.28, 42.53], [1.52, 11.28, 41.63], [4.12, 9.41, 40.69], [1.51, 9.41, 39.79], [0.47, 11.29, 38.27], [2.54, 11.28, 38.24], [4.27, 9.42, 35.24], [1.13, 9.4, 35.23], [0.09, 11.28, 33.7], [2.7, 11.29, 32.82], [0.09, 9.41, 31.86], [2.7, 9.42, 30.98], [1.62, 11.3, 29.51], [3.68, 11.27, 29.38]], "largest_force_eV_per_A": 0.044}, "run_times": ["structure search with the learned potential PET-MAD and D3 (222 atoms): 590 s on 16 vCPUs (AMD EPYC).", "r²SCAN+rVV10 potentials and edges of a bulk crystal in our DFT code, 2 runs (8 to 36 atoms): 8 to 12 s each on 16 vCPUs (AMD EPYC).", "HSE06 band edges of a bulk crystal in our DFT code (36 atoms): 21 s on 60 vCPUs (AMD EPYC).", "HSE06 band edges of a bulk crystal in our DFT code (8 atoms): 9 s on 16 vCPUs (AMD EPYC).", "r²SCAN+rVV10 relaxation of a slab in our DFT code, 3 runs (96 to 222 atoms): 101 to 582 s each on 16 vCPUs (Intel Xeon).", "r²SCAN+rVV10 single point of a slab in our DFT code, 3 runs (96 to 222 atoms): 50 to 826 s each on 16 vCPUs (Intel Xeon)."]}